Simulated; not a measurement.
{"series": "Bi clusters on bare TaC(100)", "what_changes": "the number of atoms", "about": "These values are gathered from the members' own records, and the series may have further members that aren't given here. A pair of members is compared in the methods that have both. The methods disagree on it if two put it in opposite orders, each by more than any stated margin, and it's otherwise too close to tell if one is within that margin. Signs are counted likewise. A percentage is null where the mean size is within the margin. Agreement between methods doesn't show that they're right.", "quantities": [{"quantity": "binding of the last atom, against a lone adatom, in eV", "methods_and_checks": ["Slab DFT in our DFT code, on the lowest flat and heaped clusters that a search with learned potentials and DFT found. Each semilocal method relaxed those, and any hybrid's or VASP's values are single points. A positive binding is a gain. One that breaks or much stretches a bond of the slab counts as reacted, and is used only where no other was found, or where most clusters react. A cluster is heaped if an atom sits on top of others, or stands over 1.2 Å above one and clearly further from the slab, so an upright one counts. Any other is called flat, and can be tilted, puckered or even three-dimensional. Either may be a saddle. This method missed our own marks against measurements. In r²SCAN+rVV10, dimers' binding on metals had a median error of 47% (0.09 eV; always guessing the measured median gives 34%), too strong in 6 of 14, with the right sign in 10 of 11 changes over 0.1 eV. Lone atoms' binding, nearly all on metals, had a median error of 26% (0.53 eV; always guessing the measured median gives 15%), too strong in 21 of 26, with the right sign in 48 of 62 changes over 0.1 eV. Whether the flat cluster of six is the lower gave the observed wetting in 50 of 59 pairs, and wrongly said 'wets' in 9 and 'does not wet' in 0, while guessing that metals alone are wetted gets 50. No nitride, silica or passivated face was among these. The search can miss a form's lowest cluster, and the slab, its mesh or a sheet's cell can be too small. A search of twice the effort from another seed, on 25 random pairs whose surface mostly stays intact, ended over 0.1 eV lower for 8 of 129 structures and as much higher for 1 (by at most 1.2 eV, or 11% of that one's binding against free atoms). It found 6 forms that the first hadn't, and missed 3. With a denser mesh (and a metal one layer thicker) or a wider sheet, the binding per atom of 12 clusters of four against free atoms moved by at most 0.09 eV (2%). Heaped less flat moved by at most 0.11 eV (10% of its mean size), but for one case whose new search missed the lowest heap, by 2.0 eV."], "members": [{"member": "2 atoms", "r²SCAN+rVV10": -0.32, "RPBE": -0.29, "PBEsol": -0.25}, {"member": "3 atoms", "r²SCAN+rVV10": -0.39, "RPBE": 0.03, "PBEsol": -0.54}, {"member": "4 atoms", "r²SCAN+rVV10": -0.1, "RPBE": -0.16, "PBEsol": -0.1}, {"member": "5 atoms", "r²SCAN+rVV10": -0.1, "RPBE": 0.07, "PBEsol": 0.18}, {"member": "6 atoms", "r²SCAN+rVV10": -0.36, "RPBE": -0.34, "PBEsol": -0.22}], "agreement": {"margin": 0.05, "all methods": {"on_each_member's_sign": {"agree": 3, "disagree": 1, "too_close_to_tell": 1}, "on_each_pair's_order": {"agree": 4, "disagree": 3, "too_close_to_tell": 3}}, "RPBE against r²SCAN+rVV10": {"on_each_member's_sign": {"agree": 3, "disagree": 1, "too_close_to_tell": 1}, "on_each_pair's_order": {"agree": 4, "disagree": 2, "too_close_to_tell": 4}, "mean_difference": 0.116, "mean_absolute_difference_as_percent_of_the_mean_size": 55.1, "mean_absolute_difference_in_changes_between_members_as_percent_of_their_mean_size": 132.1}, "PBEsol against r²SCAN+rVV10": {"on_each_member's_sign": {"agree": 4, "disagree": 1}, "on_each_pair's_order": {"agree": 7, "disagree": 0, "too_close_to_tell": 3}, "mean_difference": 0.068, "mean_absolute_difference_as_percent_of_the_mean_size": 50.4, "mean_absolute_difference_in_changes_between_members_as_percent_of_their_mean_size": 119.0}}}, {"quantity": "heaped less flat, for the whole cluster (positive if flat is lower), in eV", "methods_and_checks": ["Slab DFT in our DFT code, on the lowest flat and heaped clusters that a search with learned potentials and DFT found. Each semilocal method relaxed those, and any hybrid's or VASP's values are single points. A positive binding is a gain. One that breaks or much stretches a bond of the slab counts as reacted, and is used only where no other was found, or where most clusters react. A cluster is heaped if an atom sits on top of others, or stands over 1.2 Å above one and clearly further from the slab, so an upright one counts. Any other is called flat, and can be tilted, puckered or even three-dimensional. Either may be a saddle. This method missed our own marks against measurements. In r²SCAN+rVV10, dimers' binding on metals had a median error of 47% (0.09 eV; always guessing the measured median gives 34%), too strong in 6 of 14, with the right sign in 10 of 11 changes over 0.1 eV. Lone atoms' binding, nearly all on metals, had a median error of 26% (0.53 eV; always guessing the measured median gives 15%), too strong in 21 of 26, with the right sign in 48 of 62 changes over 0.1 eV. Whether the flat cluster of six is the lower gave the observed wetting in 50 of 59 pairs, and wrongly said 'wets' in 9 and 'does not wet' in 0, while guessing that metals alone are wetted gets 50. No nitride, silica or passivated face was among these. The search can miss a form's lowest cluster, and the slab, its mesh or a sheet's cell can be too small. A search of twice the effort from another seed, on 25 random pairs whose surface mostly stays intact, ended over 0.1 eV lower for 8 of 129 structures and as much higher for 1 (by at most 1.2 eV, or 11% of that one's binding against free atoms). It found 6 forms that the first hadn't, and missed 3. With a denser mesh (and a metal one layer thicker) or a wider sheet, the binding per atom of 12 clusters of four against free atoms moved by at most 0.09 eV (2%). Heaped less flat moved by at most 0.11 eV (10% of its mean size), but for one case whose new search missed the lowest heap, by 2.0 eV."], "members": [{"member": "3 atoms", "r²SCAN+rVV10": 1.47}, {"member": "4 atoms", "r²SCAN+rVV10": 1.0, "RPBE": 0.51, "PBEsol": 0.91}, {"member": "5 atoms", "r²SCAN+rVV10": 0.03, "RPBE": -0.23, "PBEsol": -0.26}, {"member": "6 atoms", "r²SCAN+rVV10": -0.08, "RPBE": -0.29, "PBEsol": -0.35}], "agreement": {"margin": 0.05, "all methods": {"on_each_member's_sign": {"agree": 2, "disagree": 0, "too_close_to_tell": 1}, "on_each_pair's_order": {"agree": 3, "disagree": 0}}, "RPBE against r²SCAN+rVV10": {"on_each_member's_sign": {"agree": 2, "disagree": 0, "too_close_to_tell": 1}, "on_each_pair's_order": {"agree": 3, "disagree": 0}, "mean_difference": -0.32, "mean_absolute_difference_as_percent_of_the_mean_size": 86.5, "mean_absolute_difference_in_changes_between_members_as_percent_of_their_mean_size": 25.9}, "PBEsol against r²SCAN+rVV10": {"on_each_member's_sign": {"agree": 2, "disagree": 0, "too_close_to_tell": 1}, "on_each_pair's_order": {"agree": 3, "disagree": 0}, "mean_difference": -0.217, "mean_absolute_difference_as_percent_of_the_mean_size": 58.6, "mean_absolute_difference_in_changes_between_members_as_percent_of_their_mean_size": 18.5}}}]}